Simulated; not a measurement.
{"material": "F-43m ZnTe(110) on P6₃/mmc Al₅C₃N(0001)", "family": "junctions of semiconductors and insulators", "design": {"substrate": "Al5C3N", "film": "ZnTe", "fit": 1}, "method": "One abrupt interface between two stoichiometric slabs in vacuum, at 0 K, with the film strained to the substrate. Indices are on the axes of each space group's standard setting. Each crystal was relaxed beforehand in r²SCAN+rVV10 in VASP. The learned potential PET-MAD ranked its faces and endings, and with D3 chose the arrangement, and but for magnetic metals and some other magnets set the film's thinning and inner displacements and each slab's far face, which DFT holds as they are. r²SCAN+rVV10 in our DFT code (PAW, 480 eV, dipole correction) relaxed up to 6 Å on each side of the interface, and the same atoms of each slab alone, for up to three pairs of endings. The values are those of the pair with the highest work of separation less the cost of its two cuts, which is the potential's less what the bare slabs gain in DFT. Band edges are those of the unstrained bulk crystals in HSE06, plus any spin–orbit shift from r²SCAN in VASP, lined up by the atoms' potentials in each slab's middle, and followed to the interface along any field there.", "check_against_measurements": {"summary": "The valence offsets were compared with published measurements on 103 pairs, whatever face was measured, and the conduction offsets on 40, many of them derived from measured gaps. They were 0.91 and 0.93 eV off (root mean square). Half of the valence offsets were within 0.38 eV, but 19 missed by over 1 eV, and the worst by 3.9 eV. Sorted afterwards, those with a face that is said to be made neutral by a partly filled plane, or with a warning of a field, did no better than predicting no change, and those with a gap of over 6 eV were about 1.2 eV off. The work and the dipole are unchecked. About a fifth of the library was added after this comparison: most of its magnets, ordered alloys and semimetals, every crystal of over 24 atoms, and those with Pr, Nd or a noble gas.", "properties": {"valence offset": {"bar": "missed, with a mean error in a change of 0.92 eV, against a bar of 0.35 and 1.76 for predicting no change", "least_change_taken_as_resolved": "0.95 eV"}, "conduction offset": {"bar": "missed, with a mean error in a change of 0.70 eV, against a bar of 0.35 and 1.42 for predicting no change", "least_change_taken_as_resolved": "0.95 eV"}}}, "known_limit": "Our DFT code often warns that a k-mesh, which is shifted off Γ, lacks the crystal's symmetry. For 107 bulk crystals with that warning, the HSE06 gaps were within 0.1 eV of VASP's. Its effect on the slabs is untested.", "warnings": ["Nothing tests how far the two crystals would react in time, or whether this interface could be grown. Other faces, endings or oxygen contents can give very different values."], "substrate": {"formula": "Al5C3N", "space_group": "P6_3/mmc", "lattice_lengths_A": [3.322, 3.322, 20.757], "face": "(0001)", "cells_in_the_ending": 1, "outer_planes_before_relaxing": "AlC, Al at 2.2 Å", "on_the_relaxed_bare_face": "each element's outermost atom lies at a depth of 0.0 Å for Al, 0.2 Å for C and 8.4 Å for N", "hse06_gap_eV": 2.3, "r2scan_rvv10_gap_without_spin_orbit_coupling_eV": 1.8, "spin_orbit_coupling_included": false, "bare_ionisation_energy_eV": 4.83, "bare_electron_affinity_eV": 2.53}, "film": {"formula": "ZnTe", "space_group": "F-43m", "lattice_lengths_A": [6.085, 6.085, 6.085], "face": "(110)", "cells_in_the_ending": 1, "outer_planes_before_relaxing": "ZnTe, ZnTe at 2.2 Å", "on_the_relaxed_bare_face": "each element's outermost atom lies at a depth of 0.0 Å for Te and 0.7 Å for Zn", "note": "The lattice lengths are the unstrained crystal's, and the bare levels the strained film's.", "hse06_gap_eV": 2.03, "r2scan_rvv10_gap_without_spin_orbit_coupling_eV": 1.83, "spin_orbit_coupling_included": true, "bare_ionisation_energy_eV": 5.36, "bare_electron_affinity_eV": 3.33}, "fit": "4 cells of ZnTe(110) on 11 of Al₅C₃N(0001), with [1-10] along [5-4-10], in 105.1 Å² and 270 atoms; the film is strained by +3.5% and −3.0% in the plane and +0.4% along its normal", "values": {"valence_offset_eV": 0.13, "conduction_offset_eV": -0.14, "work_of_separation_J_per_m2": 0.26, "shortest_distance_across_A": 2.16, "interface_dipole_eV": 0.66, "alignment": "between types I and II, as the two valence edges are nearly level"}, "standard_errors": {}, "definitions": {"valence_offset_eV": "The film's valence edge less the substrate's.", "conduction_offset_eV": "The film's conduction edge less the substrate's.", "work_of_separation_J_per_m2": "The energy to part the interface into two relaxed slabs, with the film still strained.", "shortest_distance_across_A": "The shortest distance between an atom of the substrate and one of the film.", "interface_dipole_eV": "How far joining raises the film's levels against the substrate's, from where a common vacuum level puts them."}, "search": ["the learned potential PET-MAD, with D3's dispersion, relaxed 32 placings of 2 pairs of endings, and has a work of separation of 0.28 J/m² for this one", "Al₅C₃N ends, before relaxing and in one cell of its face, in AlC, Al at 2.2 Å", "ZnTe ends, before relaxing and in one cell of its face, in ZnTe, ZnTe at 2.2 Å"], "other_endings": ["in the same DFT with Al₅C₃N ending in AlN, AlC at 2.1 Å, which ranks 0.03 J/m² behind: valence offset −0.04 eV, conduction offset −0.31 eV, dipole +0.06 eV and work of separation 0.23 J/m², with a bare ionisation energy of 5.27 eV for Al₅C₃N and Te–N nearest across (its joined cell's furthest atom, of Zn, moved 0.67 Å)"], "bonding": "shortest distance across 2.16 Å (Zn–C, the film's atom first); contacts within 1.17 times their covalent radii and 0.7 Å of both atoms' shortest: Zn–C 1.0 per nm² at 2.16 Å, Zn–Al 1.0 per nm² at 2.78 Å, Te–Al 1.9 per nm² at 2.91–2.99 Å", "structure": {"cell_A": [[-1.661, 8.631, 0.0], [-11.628, -2.877, 0.0], [0.0, 0.0, 53.76]], "symbols": "Al N Al C Al C Al C Al Al N Al C Al C Al C Al Al N Al C Al C Al C Al Al N Al C Al C Al C Al Al N Al C Al C Al C Al Al N Al C Al C Al C Al Al N Al C Al C Al C Al Al N Al C Al C Al C Al Al N Al C Al C Al C Al Al N Al C Al C Al C Al Al N Al C Al C Al C Al Al N Al C Al C Al C Al Al N Al C Al C Al C Al Al N Al C Al C Al C Al Al N Al C Al C Al C Al Al N Al C Al C Al C Al Al N Al C Al C Al C Al Al N Al C Al C Al C Al Al N Al C Al C Al C Al Al N Al C Al C Al C Al Al N Al C Al C Al C Al Al N Al C Al C Al C Al Zn Te Zn Te Zn Te Zn Te Zn Te Zn Te Zn Te Zn Te Zn Te Zn Te Zn Te Zn Te Zn Te Zn Te Zn Te Zn Te Zn Te Zn Te Zn Te Zn Te Zn Te Zn Te Zn Te Zn Te Zn Te Zn Te Zn Te Zn Te Zn Te Zn Te Zn Te Zn Te Zn Te Zn Te Zn Te Zn Te", "substrate_atoms": 198, "positions_from_the_learned_potential_A": [[-8.3, 0.96, 7.43], [-9.96, -0.0, 7.29], [-9.97, -0.0, 9.32], [-8.3, 0.96, 9.64], [-8.31, 0.96, 11.55], [-9.97, -0.0, 12.54], [-9.97, 1.92, 13.53], [-9.97, 1.92, 15.45], [-9.97, -0.0, 15.74], [-9.97, 1.92, 17.73], [-9.97, -0.0, 17.73], [-9.97, -0.0, 19.72], [-9.97, 1.92, 20.01], [-9.95, 1.92, 21.93], [-9.97, 0.01, 22.91], [-8.3, 0.98, 23.91], [-8.31, 0.96, 25.84], [-9.96, 0.0, 26.07], [-9.97, 3.83, 7.43], [-11.63, 2.87, 7.29], [-11.63, 2.87, 9.32], [-9.96, 3.83, 9.64], [-9.97, 3.84, 11.55], [-11.63, 2.88, 12.54], [-11.63, 4.8, 13.53], [-11.63, 4.8, 15.45], [-11.63, 2.88, 15.74], [-11.63, 4.8, 17.73], [-11.63, 2.88, 17.73], [-11.63, 2.88, 19.72], [-11.63, 4.8, 20.01], [-11.64, 4.79, 21.94], [-11.65, 2.89, 22.97], [-9.95, 3.86, 23.93], [-9.96, 3.87, 25.86], [-11.57, 2.86, 26.13], [-4.98, 0.96, 7.43], [-6.64, -0.0, 7.29], [-6.64, -0.0, 9.32], [-4.98, 0.96, 9.64], [-4.98, 0.96, 11.55], [-6.64, -0.0, 12.54], [-6.64, 1.92, 13.53], [-6.64, 1.92, 15.45], [-6.64, -0.0, 15.74], [-6.64, 1.92, 17.73], [-6.64, -0.0, 17.73], [-6.64, -0.0, 19.72], [-6.64, 1.92, 20.01], [-6.63, 1.91, 21.92], [-6.64, 0.01, 22.9], [-4.96, 0.95, 23.94], [-4.97, 0.95, 25.89], [-6.64, -0.01, 26.07], [-6.64, 3.83, 7.43], [-8.3, 2.87, 7.29], [-8.3, 2.87, 9.32], [-6.64, 3.83, 9.64], [-6.64, 3.84, 11.55], [-8.31, 2.88, 12.54], [-8.31, 4.8, 13.53], [-8.31, 4.8, 15.45], [-8.31, 2.88, 15.74], [-8.31, 4.8, 17.73], [-8.31, 2.88, 17.73], [-8.31, 2.88, 19.72], [-8.31, 4.8, 20.01], [-8.31, 4.79, 21.92], [-8.31, 2.88, 22.91], [-6.66, 3.82, 23.93], [-6.65, 3.83, 25.87], [-8.32, 2.88, 26.21], [-8.3, 6.71, 7.43], [-9.96, 5.75, 7.29], [-9.97, 5.75, 9.32], [-8.3, 6.71, 9.64], [-8.31, 6.71, 11.55], [-9.97, 5.75, 12.54], [-8.31, -0.96, 13.53], [-8.31, -0.96, 15.45], [-9.97, 5.75, 15.74], [-8.31, -0.96, 17.73], [-9.97, 5.75, 17.73], [-9.97, 5.75, 19.72], [-8.31, -0.96, 20.01], [-8.3, -0.96, 21.92], [-9.97, 5.76, 22.9], [-8.31, 6.71, 23.89], [-8.3, 6.71, 25.8], [-9.96, 5.78, 26.16], [-1.66, 0.96, 7.43], [-3.32, -0.0, 7.29], [-3.32, -0.0, 9.32], [-1.66, 0.96, 9.64], [-1.66, 0.96, 11.55], [-3.32, -0.0, 12.54], [-3.32, 1.92, 13.53], [-3.32, 1.92, 15.45], [-3.32, -0.0, 15.74], [-3.32, 1.92, 17.73], [-3.32, -0.0, 17.73], [-3.32, -0.0, 19.72], [-3.32, 1.92, 20.01], [-3.33, 1.9, 21.92], [-3.33, -0.0, 22.9], [-1.68, 0.96, 23.89], [-1.67, 0.97, 25.81], [-3.31, -0.0, 26.24], [-3.32, 3.83, 7.43], [-4.98, 2.87, 7.29], [-4.98, 2.87, 9.32], [-3.32, 3.83, 9.64], [-3.32, 3.84, 11.55], [-4.98, 2.88, 12.54], [-4.98, 4.8, 13.53], [-4.98, 4.8, 15.45], [-4.98, 2.88, 15.74], [-4.98, 4.8, 17.73], [-4.98, 2.88, 17.73], [-4.98, 2.88, 19.72], [-4.98, 4.8, 20.01], [-5.01, 4.8, 21.93], [-4.99, 2.87, 22.89], [-3.33, 3.82, 23.84], [-3.33, 3.81, 25.73], [-4.98, 2.87, 26.09], [-4.98, 6.71, 7.43], [-6.64, 5.75, 7.29], [-6.64, 5.75, 9.32], [-4.98, 6.71, 9.64], [-4.98, 6.71, 11.55], [-6.64, 5.75, 12.54], [-4.98, -0.96, 13.53], [-4.98, -0.96, 15.45], [-6.64, 5.75, 15.74], [-4.98, -0.96, 17.73], [-6.64, 5.75, 17.73], [-6.64, 5.75, 19.72], [-4.98, -0.96, 20.01], [-4.98, -0.95, 21.92], [-6.64, 5.75, 22.9], [-4.99, 6.74, 23.91], [-4.99, 6.72, 25.84], [-6.65, 5.75, 26.06], [-9.97, -1.92, 7.43], [-13.29, 5.75, 7.29], [-13.29, 5.75, 9.32], [-9.96, -1.92, 9.64], [-9.97, -1.92, 11.55], [0.0, 0.0, 12.54], [-11.63, -0.96, 13.53], [-11.63, -0.96, 15.45], [0.0, 0.0, 15.74], [-11.63, -0.96, 17.73], [0.0, 0.0, 17.73], [0.0, 0.0, 19.72], [-11.63, -0.96, 20.01], [-11.63, -0.95, 21.93], [-1.66, 8.6, 22.96], [-9.95, -1.92, 23.91], [-9.96, -1.91, 25.84], [-11.63, -2.8, 26.1], [-11.63, 0.96, 7.43], [-1.66, 2.87, 7.29], [-1.66, 2.87, 9.32], [-11.63, 0.96, 9.64], [-11.63, 0.96, 11.55], [-1.66, 2.88, 12.54], [-1.66, 4.8, 13.53], [-1.66, 4.8, 15.45], [-1.66, 2.88, 15.74], [-1.66, 4.8, 17.73], [-1.66, 2.88, 17.73], [-1.66, 2.88, 19.72], [-1.66, 4.8, 20.01], [-1.65, 4.81, 21.93], [-1.65, 2.88, 22.88], [-11.63, 0.96, 23.91], [-11.63, 0.96, 25.86], [-1.68, 2.88, 26.05], [-1.66, 6.71, 7.43], [-3.32, 5.75, 7.29], [-3.32, 5.75, 9.32], [-1.66, 6.71, 9.64], [-1.66, 6.71, 11.55], [-3.32, 5.75, 12.54], [-3.32, 7.67, 13.53], [-3.32, 7.67, 15.45], [-3.32, 5.75, 15.74], [-3.32, 7.67, 17.73], [-3.32, 5.75, 17.73], [-3.32, 5.75, 19.72], [-3.32, 7.67, 20.01], [-3.31, 7.66, 21.93], [-3.3, 5.77, 22.94], [-1.67, 6.71, 24.0], [-1.68, 6.71, 26.12], [-3.4, 5.68, 26.09], [-8.0, 5.11, 45.76], [-2.1, -0.16, 46.47], [-3.38, -0.52, 44.2], [-6.08, 5.64, 44.1], [-1.74, 6.66, 41.95], [-1.95, -0.12, 41.99], [-3.39, -0.53, 39.82], [-6.09, 5.64, 39.82], [-7.54, 5.23, 37.66], [-1.93, -0.12, 37.66], [-3.39, -0.53, 35.5], [-6.09, 5.64, 35.5], [-7.6, 5.21, 33.41], [-1.87, -0.11, 33.38], [-3.31, -0.55, 31.27], [-6.02, 5.65, 31.34], [-7.84, 5.12, 29.64], [-2.18, -0.1, 28.97], [-2.18, 6.55, 45.76], [-7.91, -1.59, 46.47], [-9.19, -1.96, 44.2], [-11.9, 4.2, 44.1], [-7.55, 5.22, 41.95], [-7.76, -1.56, 41.99], [-9.2, -1.97, 39.82], [-11.9, 4.2, 39.82], [-1.73, 6.66, 37.66], [-7.75, -1.56, 37.66], [-9.2, -1.97, 35.5], [-11.9, 4.2, 35.5], [-1.64, 6.69, 33.25], [-7.8, -1.56, 33.32], [-9.28, -2.07, 31.19], [-12.07, 4.19, 30.87], [-1.97, 6.71, 28.32], [-7.84, -1.64, 29.03], [-7.17, 0.79, 45.76], [-2.93, 4.16, 46.47], [-4.21, 3.8, 44.2], [-5.25, 1.33, 44.1], [-0.91, 2.35, 41.95], [-2.78, 4.2, 41.99], [-4.22, 3.79, 39.82], [-5.26, 1.32, 39.82], [-6.71, 0.91, 37.66], [-2.76, 4.2, 37.66], [-4.22, 3.79, 35.5], [-5.26, 1.32, 35.5], [-6.76, 0.91, 33.38], [-2.7, 4.22, 33.4], [-4.14, 3.84, 31.28], [-5.15, 1.34, 31.31], [-6.97, 0.75, 29.59], [-2.97, 4.26, 29.0], [-1.35, 2.23, 45.76], [-8.74, 2.72, 46.47], [-10.02, 2.36, 44.2], [-11.07, -0.11, 44.1], [-6.72, 0.91, 41.95], [-8.59, 2.76, 41.99], [-10.03, 2.35, 39.82], [-11.07, -0.12, 39.82], [-0.9, 2.35, 37.66], [-8.58, 2.76, 37.66], [-10.03, 2.35, 35.5], [-11.07, -0.12, 35.5], [-0.87, 2.35, 33.35], [-8.65, 2.76, 33.3], [-10.18, 2.41, 31.14], [-11.08, -0.11, 31.15], [-1.35, 2.31, 29.45], [-8.55, 2.72, 29.05]], "relaxed_positions_A": [[-8.3, 0.96, 7.43], [-9.96, -0.0, 7.29], [-9.97, -0.0, 9.32], [-8.3, 0.96, 9.64], [-8.31, 0.96, 11.55], [-9.97, 0.0, 12.54], [-9.97, 1.92, 13.53], [-9.97, 1.92, 15.45], [-9.97, 0.0, 15.74], [-9.97, 1.92, 17.73], [-9.97, 0.0, 17.73], [-9.97, 0.0, 19.72], [-9.97, 1.92, 20.01], [-9.95, 1.92, 21.94], [-9.97, 0.0, 22.91], [-8.3, 0.97, 23.92], [-8.31, 0.96, 25.84], [-9.96, -0.0, 26.08], [-9.97, 3.83, 7.43], [-11.63, 2.87, 7.29], [-11.63, 2.87, 9.32], [-9.96, 3.83, 9.64], [-9.97, 3.84, 11.55], [-11.63, 2.88, 12.54], [-11.63, 4.8, 13.53], [-11.63, 4.8, 15.45], [-11.63, 2.88, 15.74], [-11.63, 4.8, 17.73], [-11.63, 2.88, 17.73], [-11.63, 2.88, 19.72], [-11.63, 4.8, 20.01], [-11.64, 4.79, 21.94], [-11.65, 2.89, 22.97], [-9.95, 3.85, 23.93], [-9.97, 3.86, 25.86], [-11.57, 2.85, 26.14], [-4.98, 0.96, 7.43], [-6.64, -0.0, 7.29], [-6.64, -0.0, 9.32], [-4.98, 0.96, 9.64], [-4.98, 0.96, 11.55], [-6.64, 0.0, 12.54], [-6.64, 1.92, 13.53], [-6.64, 1.92, 15.45], [-6.64, 0.0, 15.74], [-6.64, 1.92, 17.73], [-6.64, 0.0, 17.73], [-6.64, 0.0, 19.72], [-6.64, 1.92, 20.01], [-6.63, 1.91, 21.93], [-6.64, 0.01, 22.91], [-4.97, 0.95, 23.95], [-4.98, 0.96, 25.9], [-6.65, -0.01, 26.08], [-6.64, 3.83, 7.43], [-8.3, 2.87, 7.29], [-8.3, 2.87, 9.32], [-6.64, 3.83, 9.64], [-6.64, 3.84, 11.55], [-8.31, 2.88, 12.54], [-8.31, 4.8, 13.53], [-8.31, 4.8, 15.45], [-8.31, 2.88, 15.74], [-8.31, 4.8, 17.73], [-8.31, 2.88, 17.73], [-8.31, 2.88, 19.72], [-8.31, 4.8, 20.01], [-8.31, 4.79, 21.92], [-8.31, 2.88, 22.92], [-6.66, 3.82, 23.93], [-6.65, 3.83, 25.87], [-8.32, 2.87, 26.2], [-8.3, 6.71, 7.43], [-9.96, 5.75, 7.29], [-9.97, 5.75, 9.32], [-8.3, 6.71, 9.64], [-8.31, 6.71, 11.55], [-9.97, 5.75, 12.54], [-8.31, -0.96, 13.53], [-8.31, -0.96, 15.45], [-9.97, 5.75, 15.74], [-8.31, -0.96, 17.73], [-9.97, 5.75, 17.73], [-9.97, 5.75, 19.72], [-8.31, -0.96, 20.01], [-8.31, -0.96, 21.92], [-9.97, 5.76, 22.9], [-8.31, 6.71, 23.89], [-8.3, 6.71, 25.8], [-9.96, 5.78, 26.14], [-1.66, 0.96, 7.43], [-3.32, -0.0, 7.29], [-3.32, -0.0, 9.32], [-1.66, 0.96, 9.64], [-1.66, 0.96, 11.55], [-3.32, 0.0, 12.54], [-3.32, 1.92, 13.53], [-3.32, 1.92, 15.45], [-3.32, 0.0, 15.74], [-3.32, 1.92, 17.73], [-3.32, 0.0, 17.73], [-3.32, 0.0, 19.72], [-3.32, 1.92, 20.01], [-3.33, 1.9, 21.92], [-3.33, 0.0, 22.91], [-1.68, 0.96, 23.9], [-1.67, 0.97, 25.81], [-3.31, 0.0, 26.23], [-3.32, 3.83, 7.43], [-4.98, 2.87, 7.29], [-4.98, 2.87, 9.32], [-3.32, 3.83, 9.64], [-3.32, 3.84, 11.55], [-4.98, 2.88, 12.54], [-4.98, 4.8, 13.53], [-4.98, 4.8, 15.45], [-4.98, 2.88, 15.74], [-4.98, 4.8, 17.73], [-4.98, 2.88, 17.73], [-4.98, 2.88, 19.72], [-4.98, 4.8, 20.01], [-5.02, 4.8, 21.93], [-4.99, 2.87, 22.9], [-3.33, 3.82, 23.84], [-3.33, 3.81, 25.73], [-4.98, 2.88, 26.1], [-4.98, 6.71, 7.43], [-6.64, 5.75, 7.29], [-6.64, 5.75, 9.32], [-4.98, 6.71, 9.64], [-4.98, 6.71, 11.55], [-6.64, 5.75, 12.54], [-4.98, -0.96, 13.53], [-4.98, -0.96, 15.45], [-6.64, 5.75, 15.74], [-4.98, -0.96, 17.73], [-6.64, 5.75, 17.73], [-6.64, 5.75, 19.72], [-4.98, -0.96, 20.01], [-4.99, -0.95, 21.92], [-6.64, 5.75, 22.9], [-5.0, 6.74, 23.91], [-5.0, 6.72, 25.84], [-6.65, 5.76, 26.06], [-9.97, -1.92, 7.43], [-13.29, 5.75, 7.29], [-13.29, 5.75, 9.32], [-9.96, -1.92, 9.64], [-9.97, -1.92, 11.55], [0.0, 0.0, 12.54], [-11.63, -0.96, 13.53], [-11.63, -0.96, 15.45], [0.0, 0.0, 15.74], [-11.63, -0.96, 17.73], [0.0, 0.0, 17.73], [0.0, 0.0, 19.72], [-11.63, -0.96, 20.01], [-11.63, -0.94, 21.93], [-1.66, 8.6, 22.96], [-9.96, -1.92, 23.91], [-9.96, -1.91, 25.84], [-11.63, -2.8, 26.11], [-11.63, 0.96, 7.43], [-1.66, 2.87, 7.29], [-1.66, 2.87, 9.32], [-11.63, 0.96, 9.64], [-11.63, 0.96, 11.55], [-1.66, 2.88, 12.54], [-1.66, 4.8, 13.53], [-1.66, 4.8, 15.45], [-1.66, 2.88, 15.74], [-1.66, 4.8, 17.73], [-1.66, 2.88, 17.73], [-1.66, 2.88, 19.72], [-1.66, 4.8, 20.01], [-1.65, 4.81, 21.93], [-1.65, 2.88, 22.89], [-11.63, 0.96, 23.93], [-11.63, 0.95, 25.87], [-1.69, 2.88, 26.06], [-1.66, 6.71, 7.43], [-3.32, 5.75, 7.29], [-3.32, 5.75, 9.32], [-1.66, 6.71, 9.64], [-1.66, 6.71, 11.55], [-3.32, 5.75, 12.54], [-3.32, 7.67, 13.53], [-3.32, 7.67, 15.45], [-3.32, 5.75, 15.74], [-3.32, 7.67, 17.73], [-3.32, 5.75, 17.73], [-3.32, 5.75, 19.72], [-3.32, 7.67, 20.01], [-3.3, 7.66, 21.93], [-3.3, 5.78, 22.95], [-1.66, 6.71, 24.0], [-1.68, 6.71, 26.11], [-3.42, 5.68, 26.06], [-7.99, 5.11, 45.81], [-2.09, -0.15, 46.52], [-3.37, -0.51, 44.25], [-6.08, 5.65, 44.15], [-1.73, 6.67, 42.0], [-1.94, -0.11, 42.04], [-3.38, -0.52, 39.87], [-6.08, 5.64, 39.87], [-7.54, 5.23, 37.71], [-1.93, -0.11, 37.71], [-3.38, -0.52, 35.55], [-6.08, 5.64, 35.55], [-7.6, 5.21, 33.45], [-1.86, -0.11, 33.43], [-3.29, -0.55, 31.29], [-6.01, 5.65, 31.38], [-7.85, 5.11, 29.7], [-2.17, -0.12, 28.99], [-2.18, 6.55, 45.81], [-7.9, -1.59, 46.52], [-9.18, -1.95, 44.25], [-11.89, 4.21, 44.15], [-7.55, 5.23, 42.0], [-7.76, -1.55, 42.04], [-9.2, -1.96, 39.87], [-11.89, 4.2, 39.87], [-1.72, 6.67, 37.71], [-7.74, -1.55, 37.71], [-9.2, -1.96, 35.55], [-11.89, 4.2, 35.55], [-1.63, 6.69, 33.27], [-7.79, -1.56, 33.37], [-9.26, -2.07, 31.21], [-12.07, 4.19, 30.91], [-2.01, 6.67, 28.25], [-7.8, -1.62, 29.07], [-7.16, 0.8, 45.81], [-2.92, 4.17, 46.52], [-4.2, 3.8, 44.25], [-5.25, 1.33, 44.15], [-0.9, 2.35, 42.0], [-2.77, 4.2, 42.04], [-4.21, 3.79, 39.87], [-5.25, 1.32, 39.87], [-6.71, 0.91, 37.71], [-2.76, 4.2, 37.71], [-4.21, 3.79, 35.55], [-5.25, 1.32, 35.55], [-6.75, 0.91, 33.41], [-2.69, 4.23, 33.45], [-4.12, 3.85, 31.31], [-5.13, 1.34, 31.35], [-6.96, 0.77, 29.66], [-2.97, 4.23, 29.02], [-1.35, 2.24, 45.81], [-8.73, 2.73, 46.52], [-10.01, 2.36, 44.25], [-11.06, -0.11, 44.15], [-6.72, 0.91, 42.0], [-8.59, 2.76, 42.04], [-10.03, 2.35, 39.87], [-11.06, -0.11, 39.87], [-0.89, 2.35, 37.71], [-8.57, 2.76, 37.71], [-10.03, 2.35, 35.55], [-11.06, -0.11, 35.55], [-0.87, 2.35, 33.38], [-8.64, 2.76, 33.35], [-10.17, 2.42, 31.18], [-11.07, -0.12, 31.19], [-1.34, 2.29, 29.48], [-8.55, 2.71, 29.09]], "largest_force_eV_per_A": 0.036}, "run_times": ["structure search with the learned potential PET-MAD and D3 (270 atoms): 701 s on 16 vCPUs (AMD EPYC).", "r²SCAN+rVV10 potentials and edges of a bulk crystal in our DFT code, 2 runs (2 to 18 atoms): 4 to 10 s each on 16 vCPUs (AMD EPYC).", "HSE06 band edges of a bulk crystal in our DFT code, 2 runs (2 to 18 atoms): 8 to 26 s each on 16 vCPUs (AMD EPYC, Intel Xeon).", "r²SCAN+rVV10 relaxation of a slab in our DFT code, 5 runs (72 to 270 atoms): 65 to 555 s each on 16 vCPUs (AMD EPYC).", "r²SCAN+rVV10 single point of a slab in our DFT code, 5 runs (72 to 270 atoms): 66 to 463 s each on 16 vCPUs (AMD EPYC)."]}